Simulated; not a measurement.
{"series": "Pairs of Ga on a site of Zr with a defect on a site of O in monoclinic ZrO2, at the charge -2", "what_changes": "the partner", "about": "These values are gathered from the members' own records, and the series may have further members that aren't given here. A pair of members is compared in the methods that have both. The methods disagree on it if two put it in opposite orders, each by more than any stated margin, and it's otherwise too close to tell if one is within that margin. Signs are counted likewise. A percentage is null where the mean size is within the margin. Agreement between methods doesn't show that they're right.", "quantities": [{"quantity": "the relaxation volume with the Fermi level tied to the valence band's edge, in Å³", "methods_and_checks": ["Plane-wave PAW DFT, from supercells' stresses, with each method on its own lattice. Against measurements, and as a share of their mean size, HSE06 missed the volumes of 12 dopants in Si, Ge, GaAs and diamond by 20% on average, the pressure shifts of 16 levels in Si, Ge, GaAs and InP by 19%, and the traceless dipoles of 6 defects in Si and diamond by 26%, with every clear sign right. Most of those levels' shifts are largely the band's own. No other host was checked, and so no oxide or nitride."], "members": [{"member": "Cl on a site of O", "HSE06": 7.4, "DD-r²SCAN": 9.3, "r²SCAN": 9.7}, {"member": "F on a site of O", "HSE06": 12.4, "DD-r²SCAN": 15.2, "r²SCAN": 14.3}], "agreement": {"margin": 0.7, "all methods": {"on_each_member's_sign": {"agree": 2, "disagree": 0}, "on_each_pair's_order": {"agree": 1, "disagree": 0}}, "DD-r²SCAN against HSE06": {"on_each_member's_sign": {"agree": 2, "disagree": 0}, "on_each_pair's_order": {"agree": 1, "disagree": 0}, "mean_difference": 2.35, "mean_absolute_difference_as_percent_of_the_mean_size": 23.7, "mean_absolute_difference_in_changes_between_members_as_percent_of_their_mean_size": 18.0}, "r²SCAN against HSE06": {"on_each_member's_sign": {"agree": 2, "disagree": 0}, "on_each_pair's_order": {"agree": 1, "disagree": 0}, "mean_difference": 2.1, "mean_absolute_difference_as_percent_of_the_mean_size": 21.2, "mean_absolute_difference_in_changes_between_members_as_percent_of_their_mean_size": 8.0}}}]}